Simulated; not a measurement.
{"series": "P at the Σ9 (114)[1-10] symmetric tilt boundary of fcc metals", "what_changes": "the host", "about": "These values are gathered from the members' own records, and the series may have further members that aren't given here. A pair of members is compared in the methods that have both. The methods disagree on it if two put it in opposite orders, each by more than any stated margin, and it's otherwise too close to tell if one is within that margin. Signs are counted likewise. A percentage is null where the mean size is within the margin. Agreement between methods doesn't show that they're right.", "quantities": [{"quantity": "segregation energy, in eV: the guest's lowest form at the boundary less its lowest in the bulk, so negative where it's bound", "methods_and_checks": ["r²SCAN relaxations, from a learned potential's search, with the other methods as single points on those structures, scaled to their own lattices. They're at 0 K, with one guest in a small periodic cell. In our tests on 14 cases in metals, twice the area moved the lowest segregation energy by 0.04 eV on average (6% of the mean size, and at most 0.20 eV), and the change in the work of separation by 0.05 eV on average (5% of the mean size, and at most 0.39 eV). Harder searches on other potentials found a form over 0.05 eV lower, in the bulk or at the boundary, in none of 40 random cases, and on the faces in 1 of 40. This sort missed its lab check, of segregation energies in metals. Differences between guests' enthalpies in one metal were off by 0.43 eV, or 139% of their measured size. The median of three of our higher-energy boundaries stood for a polycrystal. Ours is the lowest site's energy at 0 K, while a measurement is made hot, and averages over many sites."], "members": [{"member": "Cu", "r²SCAN": -0.38, "PBEsol": -0.37, "RPBE": -0.32}, {"member": "Rh", "r²SCAN": -0.96, "PBEsol": -0.8, "RPBE": -0.89}, {"member": "Ir", "r²SCAN": -2.23, "PBEsol": -2.12, "RPBE": -2.04}], "agreement": {"margin": 0.05, "all methods": {"on_each_member's_sign": {"agree": 3, "disagree": 0}, "on_each_pair's_order": {"agree": 3, "disagree": 0}}, "PBEsol against r²SCAN": {"on_each_member's_sign": {"agree": 3, "disagree": 0}, "on_each_pair's_order": {"agree": 3, "disagree": 0}, "mean_difference": 0.0933, "mean_absolute_difference_as_percent_of_the_mean_size": 7.8, "mean_absolute_difference_in_changes_between_members_as_percent_of_their_mean_size": 8.1}, "RPBE against r²SCAN": {"on_each_member's_sign": {"agree": 3, "disagree": 0}, "on_each_pair's_order": {"agree": 3, "disagree": 0}, "mean_difference": 0.107, "mean_absolute_difference_as_percent_of_the_mean_size": 9.0, "mean_absolute_difference_in_changes_between_members_as_percent_of_their_mean_size": 7.0}}}, {"quantity": "change in the ideal work of separation, in eV for each guest, when the boundary is parted into two free faces, with the guest in its lowest form on or just under either face", "methods_and_checks": ["r²SCAN relaxations, from a learned potential's search, with the other methods as single points on those structures, scaled to their own lattices. They're at 0 K, with one guest in a small periodic cell. In our tests on 14 cases in metals, twice the area moved the lowest segregation energy by 0.04 eV on average (6% of the mean size, and at most 0.20 eV), and the change in the work of separation by 0.05 eV on average (5% of the mean size, and at most 0.39 eV). Harder searches on other potentials found a form over 0.05 eV lower, in the bulk or at the boundary, in none of 40 random cases, and on the faces in 1 of 40. This sort passed its lab check, of the sign of a guest's effect on cohesion in metals. Most of those measurements are loose, and the size of the change is unchecked."], "members": [{"member": "Cu", "note": "Relaxed again without the guest, the host of the lowest form on the faces ends in another form, 0.17 eV below the clean parted cell in r²SCAN. The guest's energies there count from that host. If it takes that form only once the guest has gone, they're too high by as much.", "r²SCAN": -0.88, "PBEsol": -0.66, "RPBE": -0.78}, {"member": "Rh", "note": "In r²SCAN, on the faces, the cell without the guest is magnetic, which may be an artefact. So its faces are metastable, and the value of a guest that disturbs them is unsure by up to about 0.5 eV.", "r²SCAN": -1.65, "PBEsol": -1.71, "RPBE": -1.51}, {"member": "Ir", "note": "The parted cell's thin grains or its second boundary changed as it relaxed. ", "r²SCAN": -1.74, "PBEsol": -1.7, "RPBE": -1.59}], "agreement": {"margin": 0.05, "all methods": {"on_each_member's_sign": {"agree": 3, "disagree": 0}, "on_each_pair's_order": {"agree": 2, "disagree": 0, "too_close_to_tell": 1}}, "PBEsol against r²SCAN": {"on_each_member's_sign": {"agree": 3, "disagree": 0}, "on_each_pair's_order": {"agree": 2, "disagree": 0, "too_close_to_tell": 1}, "mean_difference": 0.0667, "mean_absolute_difference_as_percent_of_the_mean_size": 7.5, "mean_absolute_difference_in_changes_between_members_as_percent_of_their_mean_size": 32.6}, "RPBE against r²SCAN": {"on_each_member's_sign": {"agree": 3, "disagree": 0}, "on_each_pair's_order": {"agree": 3, "disagree": 0}, "mean_difference": 0.13, "mean_absolute_difference_as_percent_of_the_mean_size": 9.1, "mean_absolute_difference_in_changes_between_members_as_percent_of_their_mean_size": 5.8}}}]}